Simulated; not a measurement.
{"formula": "Cs3AgF7", "space_group": "P4/mbm", "property": "magnetocrystalline anisotropy and orbital moments", "method": {"name": "r²SCAN with spin–orbit coupling, by second variation with a local stand-in for r²SCAN's exchange–correlation kernel in the spins' response", "program": "dft", "known_error": "On 20 ferromagnetic metals in our tests, given their measured structures and orders, it had the measured easy direction for 15 and the anisotropy constant within a factor of two for 10, but another order can reverse its sign."}, "notes": ["These values belong to the calculated collinear order, which may well not be the real one, and another order would have others.", "The finest k-mesh has 864 points, with 242 empty bands and a smearing of 0.1 eV.", "An element's sites are numbered as they come in the structure.", "The remaining notes are on the crystal's structure and ground state.", "Without a U, r²SCAN can turn an insulating oxide or halide with moments into a metal.", "r²SCAN can give a metal moments that are too large, or that the real one lacks, and can choose the wrong order."], "caution": "The crystal's structure or ground state is in some doubt; see the notes after the results.", "structure": {"cell": {"a": 8.369, "c": 6.459}, "sites": [["Cs", "2a", 0, 0, 0], ["Cs", "4h", 0.1852, 0.6852, 0.5], ["Ag", "2d", 0, 0.5, 0], ["F", "2b", 0, 0, 0.5], ["F", "4g", 0.1607, 0.6607, 0], ["F", "8k", 0.3805, 0.8805, 0.2239]], "relaxed_in": "r²SCAN", "starting_structure": "a guess, made by putting other elements into another crystal's structure, and relaxing or resizing it with learned potentials"}, "values": {"anisotropy_constant_MJ_per_m3": null}, "ground_state": {"method": "r²SCAN", "program": "dft", "energy_above_hull_meV_per_atom": 0, "magnetic_order": "ferromagnetic", "kind_of_order_is_decided_in_this_method": false}, "notes_on_the_results": {"notes": ["None of the figures below is given as a value, since r²SCAN opens a gap that the crystal lacks in its ground state.", "Spin–orbit coupling is added to the collinear state by second variation. In r²SCAN the spin moments within atomic spheres are Ag 0.41, F1 −0.05, F3 0.15 μB. The net spin moment gives μ₀M = 0.05 T. Without spin–orbit coupling, and on a rough k-mesh, the gap is about 0.1 eV, though the ground state's bands touch or overlap between its points.", "The easy axis comes out as c. Spins at right angles to it, along a, cost 0.232 meV per magnetic atom more, so K = 0.164 MJ/m³, to within about 0.010 from the k-points and their smearing.", "Orbital moments within atomic spheres, in second variation, with the spins along c and then along a, and positive where parallel to the atom's spin: Ag 0.027 and 0.060; F1 0.003 and 0.001; F3 −0.001 and −0.004 μB.", "The remaining notes are on the crystal's structure and ground state.", "The magnetic order is undecided, since the lowest states are too close to rank with confidence."]}, "run_times": {"this_property": ["r²SCAN single point with force-theorem magnetic anisotropy, 2 runs (22 atoms, 108 k-points, spin-polarised): 2.9 min and 12 min (864-point k-mesh for the non-self-consistent bands) on 16 vCPUs (Intel Xeon).", "pymatgen, Ewald sums of magnetic dipoles: 1 s on 4 vCPUs (AMD EPYC).", "Together these used 3.9 vCPU-hours."]}}